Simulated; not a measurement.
{"material": "R-3m Ti₈C₅(01-12) on Fm-3m GeTe(100)", "family": "metals on semiconductors and insulators", "design": {"substrate": "GeTe Fm-3m", "film": "Ti8C5", "fit": 1}, "method": "One abrupt interface between two stoichiometric slabs in vacuum, at 0 K, with the film strained to the substrate. Indices are on the axes of each space group's standard setting. Each crystal was relaxed beforehand in r²SCAN+rVV10 in VASP. The learned potential PET-MAD ranked its faces and endings, and with D3 chose the arrangement, and but for magnetic metals and some other magnets set the film's thinning and inner displacements and each slab's far face, which DFT holds as they are. r²SCAN+rVV10 in our DFT code (PAW, 480 eV, dipole correction) relaxed up to 6 Å on each side of the interface, and the same atoms of each slab alone, for up to three pairs of endings. The values are those of the pair with the highest work of separation less the cost of its two cuts, which is the potential's less what the bare slabs gain in DFT. Band edges are those of the unstrained bulk crystals in HSE06, plus any spin–orbit shift from r²SCAN in VASP, lined up by the atoms' potentials in each slab's middle, and followed to the interface along any field there.", "check_against_measurements": {"summary": "The barriers were compared with published measurements on 249 pairs, whatever face was measured and with a pair's two barriers related by its measured gap, and were 0.45 eV off for electrons and 0.53 for holes (root mean square), with the largest misses on wide gaps. Their differences between two substrates under one metal beat predicting none, though for electrons only narrowly without the gaps of over 5 eV, but those between two metals on one substrate didn't: they were 0.44 eV off against 0.38, though 70% of those measured at 0.2 eV or more had the right sign. The works were compared with those of 62 pairs, mostly from liquid drops on ceramics or glass and then raised by 28% (the median by which the solid metals' calculated surface energies exceed their liquids' measured surface tensions), and were 0.76 J/m² too high on average, most of all on nitrides, SiC and diamond, and their differences were worse than predicting none (1.04 against 0.54 J/m²). The dipole is unchecked. Where two metals' barriers were calculated to differ by 0.65 eV or more, the measured difference was typically a third of that, so a ranking of metals is the calculation's, and may not hold in real contacts. The 25 electron barriers that were calculated at 0.6 eV or less, with 1.5 eV or more for holes, were 0.5 eV too low on average. About a fifth of the library was added after this comparison: most of its magnets, ordered alloys and semimetals, every crystal of over 24 atoms, and those with Pr, Nd or a noble gas. Eleven electron barriers with those metals, seven of them Cr's, were then 0.77 eV off, or 0.43 without Cr on BN, which was 2.2 eV too low. Three more were stopped unfinished.", "properties": {"electron barrier": {"bar": "missed, with an error in a change of substrate of 0.63 eV, against a bar of 0.40 and 1.31 for predicting no change", "least_change_taken_as_resolved": "0.65 eV"}, "hole barrier": {"bar": "missed, with an error in a change of substrate of 0.80 eV, against a bar of 0.40 and 1.71 for predicting no change", "least_change_taken_as_resolved": "0.8 eV"}}, "failed": {"a barrier's change between two metals on one substrate": "an error of 0.44 eV, against a bar of 0.40 and 0.38 for predicting no change", "work of separation": "an error in a change of 1.04 J/m², against a bar of 0.45 and 0.54 for predicting no change"}}, "known_limit": "Against measurements of liquid metals on crystals with a gap, this method's works of separation did worse than predicting no change. They are those of ideal, clean faces, and can be many times the measured ones, above all on diamond, SiC and nitrides. Our DFT code often warns that a k-mesh, which is shifted off Γ, lacks the crystal's symmetry. For 107 bulk crystals with that warning, the HSE06 gaps were within 0.1 eV of VASP's. Its effect on the slabs is untested.", "warnings": ["Spin–orbit coupling may close or invert GeTe's gap, which these edges don't allow for, so they may be out by a few tenths of an eV.", "Nothing tests how far the two crystals would react in time, or whether this interface could be grown. Other faces, endings or oxygen contents can give very different values."], "caution": "Some of these results are doubtful; see the notes after them.", "substrate": {"formula": "GeTe", "space_group": "Fm-3m", "lattice_lengths_A": [5.945, 5.945, 5.945], "face": "(100)", "cells_in_the_ending": 1, "outer_planes_before_relaxing": "GeTe, GeTe at 3.0 Å", "on_the_relaxed_bare_face": "each element's outermost atom lies at a depth of 0.0 Å for Te and 0.2 Å for Ge", "hse06_gap_eV": 0.28, "r2scan_rvv10_gap_without_spin_orbit_coupling_eV": 0.12, "spin_orbit_coupling_included": true, "bare_ionisation_energy_eV": 4.3, "bare_electron_affinity_eV": 4.02}, "film": {"formula": "Ti8C5", "space_group": "R-3m", "lattice_lengths_A": [6.117, 6.117, 14.826], "face": "(01-12)", "cells_in_the_ending": 1, "outer_planes_before_relaxing": "Ti₄C₂, Ti₄C₃ at 2.2 Å", "on_the_relaxed_bare_face": "each element's outermost atom lies at a depth of 0.0 Å for C and 0.1 Å for Ti", "note": "The lattice lengths are the unstrained crystal's, and the bare levels the strained film's.", "bare_work_function_eV": 3.9}, "fit": "1 cell of Ti₈C₅(01-12) on 2 of GeTe(100), with [2-1-10] along [001], in 35.3 Å² and 71 atoms; the film is strained by −2.1% and −2.8% in the plane and +1.8% along its normal", "values": {"electron_barrier_eV": 0.32, "hole_barrier_eV": -0.04, "work_of_separation_J_per_m2": 2.0, "shortest_distance_across_A": 2.06, "interface_dipole_eV": -0.44}, "standard_errors": {"electron_barrier_eV": 0.2, "hole_barrier_eV": 0.2, "interface_dipole_eV": 0.2}, "definitions": {"electron_barrier_eV": "The substrate's conduction edge less the Fermi level.", "hole_barrier_eV": "The Fermi level less the substrate's valence edge.", "work_of_separation_J_per_m2": "The energy to part the interface into two relaxed slabs, with the film still strained.", "shortest_distance_across_A": "The shortest distance between an atom of the substrate and one of the film.", "interface_dipole_eV": "How far joining raises the film's levels against the substrate's, from where a common vacuum level puts them.", "standard_errors": "Rough allowances for tied endings, a field in a slab, charge in r²SCAN's bands or a semimetal's gap on the k-mesh. They aren't statistical, and leave out the method's own error."}, "search": ["the learned potential PET-MAD, with D3's dispersion, relaxed 32 placings of 2 pairs of endings, and has a work of separation of 2.27 J/m² for this one", "GeTe ends, before relaxing and in one cell of its face, in GeTe, GeTe at 3.0 Å", "Ti₈C₅ ends, before relaxing and in one cell of its face, in Ti₄C₂, Ti₄C₃ at 2.2 Å"], "other_endings": ["in the same DFT with Ti₈C₅ ending in Ti₄C₃, Ti₄C₂ at 2.2 Å, which ranks 0.37 J/m² behind: electron barrier 0.23 eV, hole barrier 0.05 eV, dipole −0.17 eV and work of separation 1.64 J/m², with a bare work function of 4.08 eV for Ti₈C₅ and C–Ge nearest across (its joined cell's furthest atom, of Ge, moved 1.33 Å; less sure, for charge in r²SCAN's own bands and a rearranged joined cell)"], "bonding": "shortest distance across 2.06 Å (C–Ge, the film's atom first); contacts within 1.17 times their covalent radii and 0.7 Å of both atoms' shortest: C–Ge 2.8 per nm² at 2.06 Å, Ti–Ge 11.3 per nm² at 2.63–3.02 Å, Ti–Te 17.0 per nm² at 2.86–3.12 Å", "structure": {"cell_A": [[4.204, 4.204, 0.0], [-4.204, 4.204, 0.0], [0.0, 0.0, 48.0]], "symbols": "Ge Te Ge Te Ge Te Ge Te Ge Te Ge Te Ge Te Ge Te Ge Te Ge Te Ge Te Ge Te Ge Te Ge Te Ge Te Ge Te Ti Ti C C C Ti Ti Ti Ti C C Ti Ti Ti Ti C C C Ti Ti Ti Ti C C Ti Ti Ti Ti C C C Ti Ti Ti Ti C C Ti Ti", "substrate_atoms": 32, "positions_from_the_learned_potential_A": [[2.1, 2.27, 6.95], [0.0, 8.29, 6.78], [-0.0, 0.09, 9.61], [-2.1, 6.2, 9.73], [2.1, 2.1, 12.75], [0.0, 0.0, 12.75], [0.0, 0.0, 15.72], [2.1, 2.1, 15.72], [2.1, 2.1, 18.7], [0.0, 0.0, 18.7], [0.0, 0.0, 21.67], [2.1, 2.1, 21.67], [1.84, 2.08, 24.5], [0.0, 0.05, 24.64], [3.39, 4.6, 28.5], [1.09, 2.69, 28.29], [-2.1, 2.27, 6.95], [0.0, 4.08, 6.78], [-0.0, 4.3, 9.61], [2.1, 6.2, 9.73], [2.1, 6.31, 12.75], [0.0, 4.2, 12.75], [-0.0, 4.2, 15.72], [2.1, 6.31, 15.72], [2.1, 6.31, 18.7], [-0.0, 4.2, 18.7], [-0.0, 4.2, 21.67], [2.1, 6.31, 21.67], [2.06, 6.04, 24.55], [0.03, 4.19, 24.55], [-1.14, 4.81, 28.12], [1.76, 6.27, 27.5], [0.98, 2.73, 41.09], [3.13, 4.89, 41.09], [-1.11, 2.77, 41.22], [-1.14, 7.0, 41.22], [-3.24, 4.89, 41.14], [0.97, 7.04, 41.03], [-1.18, 4.89, 41.03], [-3.2, 4.86, 38.98], [-1.14, 2.8, 38.94], [0.98, 6.98, 38.96], [-1.12, 4.88, 38.96], [-1.11, 6.97, 38.93], [0.95, 4.92, 38.9], [0.99, 6.95, 36.85], [-1.08, 4.88, 36.85], [-1.11, 6.98, 36.78], [-1.11, 2.77, 36.78], [0.99, 4.87, 36.77], [0.99, 2.8, 36.7], [3.06, 4.88, 36.7], [1.02, 4.84, 34.66], [-1.13, 6.99, 34.6], [1.0, 2.77, 34.59], [3.1, 4.87, 34.6], [-1.08, 2.75, 34.59], [-3.24, 4.9, 34.52], [1.0, 2.74, 32.5], [3.13, 4.87, 32.51], [-1.1, 2.75, 32.38], [-1.1, 6.96, 32.42], [-3.2, 4.87, 32.41], [1.01, 6.99, 32.39], [-1.12, 4.85, 32.32], [-3.16, 4.8, 30.3], [-1.17, 2.76, 30.26], [0.98, 6.97, 30.3], [-1.09, 4.85, 30.15], [-1.06, 6.94, 30.35], [0.97, 4.96, 30.03]], "relaxed_positions_A": [[2.1, 2.27, 6.95], [0.0, 8.29, 6.78], [-0.0, 0.09, 9.61], [-2.1, 6.2, 9.73], [2.1, 2.1, 12.75], [0.0, 0.0, 12.75], [0.0, 0.0, 15.72], [2.1, 2.1, 15.72], [2.1, 2.1, 18.7], [0.0, 0.0, 18.7], [0.0, 0.0, 21.67], [2.1, 2.1, 21.67], [1.88, 2.03, 24.47], [0.03, -0.02, 24.6], [3.39, 4.61, 28.42], [1.08, 2.69, 28.28], [-2.1, 2.27, 6.95], [0.0, 4.08, 6.78], [-0.0, 4.3, 9.61], [2.1, 6.2, 9.73], [2.1, 6.31, 12.75], [0.0, 4.2, 12.75], [0.0, 4.2, 15.72], [2.1, 6.31, 15.72], [2.1, 6.31, 18.7], [0.0, 4.2, 18.7], [0.0, 4.2, 21.67], [2.1, 6.31, 21.67], [2.05, 6.02, 24.53], [0.02, 4.16, 24.56], [-1.11, 4.81, 28.1], [1.74, 6.32, 27.49], [0.95, 2.76, 41.11], [3.1, 4.92, 41.11], [-1.14, 2.8, 41.24], [-1.16, 7.03, 41.25], [-3.26, 4.92, 41.16], [0.95, 7.07, 41.05], [-1.21, 4.92, 41.05], [-3.23, 4.89, 39.0], [-1.17, 2.83, 38.96], [0.95, 7.01, 38.98], [-1.15, 4.91, 38.98], [-1.13, 7.0, 38.95], [0.92, 4.95, 38.92], [0.96, 6.98, 36.87], [-1.11, 4.91, 36.87], [-1.14, 7.01, 36.8], [-1.14, 2.8, 36.8], [0.96, 4.9, 36.79], [0.96, 2.83, 36.72], [3.03, 4.91, 36.72], [1.0, 4.87, 34.68], [-1.15, 7.02, 34.62], [0.98, 2.79, 34.61], [3.08, 4.89, 34.61], [-1.09, 2.76, 34.6], [-3.25, 4.92, 34.53], [0.99, 2.76, 32.51], [3.11, 4.87, 32.51], [-1.11, 2.78, 32.39], [-1.1, 6.97, 32.43], [-3.21, 4.89, 32.42], [1.0, 7.01, 32.39], [-1.14, 4.87, 32.33], [-3.18, 4.83, 30.29], [-1.17, 2.78, 30.25], [0.98, 6.97, 30.33], [-1.09, 4.86, 30.17], [-1.08, 6.96, 30.34], [0.97, 4.97, 30.01]], "largest_force_eV_per_A": 0.052}, "notes_on_the_results": {"warnings": ["The Fermi level has reached r²SCAN's own valence band, whose carriers hold it back, so the barriers are less sure. The edges are read just behind the relaxed atoms.", "A negative barrier's size isn't reliable, since the edges were corrected after the charge had settled, and the k-mesh misses the band's extremum. It means that there is little or no barrier, and that the other is about the gap.", "The joined cell has rearranged, moving an atom of Te in GeTe by 1.4 Å, and another search could end elsewhere."]}, "run_times": ["structure search with the learned potential PET-MAD and D3 (71 atoms): 157 s on 16 vCPUs (AMD EPYC).", "r²SCAN+rVV10 potentials and edges of a bulk crystal in our DFT code (2 atoms): 3 s on 16 vCPUs (AMD EPYC).", "HSE06 band edges of a bulk crystal in our DFT code (2 atoms): 5 s on 16 vCPUs (AMD EPYC).", "r²SCAN+rVV10 relaxation of a slab in our DFT code, 5 runs (32 to 71 atoms): 47 to 226 s each on 16 vCPUs (AMD EPYC, Intel Xeon).", "r²SCAN+rVV10 single point of a slab in our DFT code, 5 runs (32 to 71 atoms): 32 to 220 s each on 16 vCPUs (AMD EPYC, Intel Xeon)."]}